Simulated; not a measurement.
{"formula": "Sr5Ru4O15", "space_group": "P-3c1", "property": "magnetic ground state among collinear orders", "method": {"name": "r²SCAN", "program": "dft", "known_error": "On insulators without a U in our tests, it told rightly whether a magnet has a net moment or is an antiferromagnet in 124 of 135, missed measured ordered moments by 0.4 μB on average, and gave an order to 9 of 22 that really have none. Its competing phases and elements may have used one too. Put on one zero, their energies agreed within 0.13 meV per atom in nine of ten, but about one magnetic run in fifty ended in another state."}, "notes": ["The moments are spins alone, and a site's is that within a sphere whose radius is about 0.4 of its atom's shortest bond. That holds only a third to three quarters of a 4d or 5d ion's spin.", "A label such as Ru1 counts that element's sites, in the structure's order."], "caution": "Some of these results are doubtful; see the notes after them.", "structure": {"cell": {"a": 5.563, "c": 22.445}, "sites": [["Sr", "2a", 0, 0, 0.25], ["Sr", "4d", "1/3", "2/3", 0.037], ["Sr", "4d", "1/3", "2/3", 0.3567], ["Ru", "4c", 0, 0, 0.0945], ["Ru", "4d", "1/3", "2/3", 0.1992], ["O", "6f", 0.4582, 0, 0.25], ["O", "12g", 0.1258, 0.3377, 0.6529], ["O", "12g", 0.1231, 0.3288, 0.4455]], "relaxed_in": "r²SCAN", "starting_structure": "a guess, made by putting other elements into another crystal's structure, and relaxing or resizing it with learned potentials"}, "values": {"magnetic_order": "antiferromagnetic", "kind_of_order_is_decided_in_this_method": true, "net_moment_μB_per_formula_unit": 0.0, "site_moments_μB": {"Ru1": [1.26, -1.26], "Ru2": [1.36, -1.36], "O2": [0.13, -0.13], "O3": [0.23, -0.23]}, "list_of_orders": [{"order": "the ground state's order (spins opposed in all of the Ru2–Ru2 pairs at 3.98 Å, all of the Ru1–Ru2 pairs at 4.00 Å, all of the Ru1–Ru1 pairs at 4.15 Å and none of the Ru1–Ru2 pairs at 7.28 Å)", "energy_meV_per_magnetic_atom": -98}, {"order": "spins opposed in all of the Ru2–Ru2 pairs at 3.98 Å, all of the Ru1–Ru2 pairs at 4.00 Å, none of the Ru1–Ru1 pairs at 4.15 Å and all of the Ru1–Ru2 pairs at 7.28 Å", "energy_meV_per_magnetic_atom": -85}, {"order": "spins opposed in all of the Ru2–Ru2 pairs at 3.98 Å, 3/4 of the Ru1–Ru2 pairs at 4.00 Å, half of the Ru1–Ru1 pairs at 4.15 Å and 3/4 of the Ru1–Ru2 pairs at 7.28 Å", "energy_meV_per_magnetic_atom": -82}, {"order": "parallel spins", "energy_meV_per_magnetic_atom": 0}]}, "ground_state": {"method": "r²SCAN", "program": "dft", "energy_above_hull_meV_per_atom": 0}, "notes_on_the_results": {"notes": ["By their coarse meshes of k-points, the list's energies can be several meV off.", "Spins are opposed in all of the Ru2–Ru2 pairs at 3.94 Å and in all of the Ru1–Ru2 pairs at 3.98 Å. The spins form alternating (001) layers, 2.3 to 4.2 Å apart. The pairs that O bridges at over 140° are Ru–O–Ru at 3.94 Å (167°) and 3.98 Å (165°), all opposed.", "This is the lowest state found from 48 collinear starts. The list's distances and energies, per Ru, are from rougher runs with fewer k-points, on the structure relaxed from parallel spins. With the two compared states relaxed and with the full k-points, this state lies 117 meV per Ru below parallel spins. The list leaves out further states, from −81 up. In the list, the state at 0 is a metal.", "Without a U, the gap in r²SCAN of a compound with moments on an open d shell can be several times too narrow.", "The ground state leaves out spin–orbit coupling, which is strong on Ru, and can change or remove the moments, and with them the order and any gap."]}}